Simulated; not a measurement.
{"series": "Core-level shifts of Al in wurtzite ZnO", "what_changes": "its site, its partner and the charge", "about": "These values are gathered from the members' own records, and the series may have further members that aren't given here. A pair of members is compared in the methods that have both. The methods disagree on it if two put it in opposite orders, each by more than any stated margin, and it's otherwise too close to tell if one is within that margin. Signs are counted likewise. A percentage is null where the mean size is within the margin. Agreement between methods doesn't show that they're right.", "quantities": [{"quantity": "its Al 2p shift, against the line of Al_Zn(+1) in the same crystal, in eV", "methods_and_checks": ["Each is a ΔSCF shift in VASP, with a whole core hole, on r²SCAN's structure in a cell of 140 sites, and is positive for a higher binding energy. A small v is a vacancy. This method missed its lab check: r²SCAN's shifts of hosts' atoms were a mean 56% off those measured for the same bonds at surfaces, at interfaces and in films, mostly too large at charged defects and too small at neutral ones, and its shifts of guests were 89% off. That of Si–H in silicon had the wrong sign, and no metal's line was checked. In our tests on a few gas molecules, the frozen core of this PAW file for Al put two Al 2p shifts a mean 0.15 eV (12%) off all-electron ΔSCF's in PySCF."], "members": [{"member": "Ag_Zn–Al_Zn(0)", "note": "The Al has 4 O at 1.74 to 1.80 Å.", "r²SCAN": -0.57, "HSE06": -0.58, "PBEsol": -0.55}, {"member": "Al_Zn–Cu_Zn(0)", "note": "The Al has 4 O at 1.75 to 1.80 Å.", "r²SCAN": -0.62, "HSE06": -0.66, "PBEsol": -0.58}, {"member": "Al_Zn–Li_Zn(0)", "note": "The Al has 4 O at 1.76 to 1.80 Å.", "r²SCAN": -0.53, "HSE06": -0.55, "PBEsol": -0.51}, {"member": "Al_Zn–Mg_Zn(+1)", "note": "The Al has 4 O at 1.79 Å.", "r²SCAN": 0.01, "HSE06": 0.01, "PBEsol": 0.01}, {"member": "Al_Zn–N_O(0)", "note": "The Al has 1 N at 1.81 Å and 3 O at 1.81 Å.", "r²SCAN": -1.15, "HSE06": -1.2, "PBEsol": -1.06}, {"member": "Al_Zn–Na_Zn(0)", "note": "The Al has 4 O at 1.75 to 1.80 Å.", "r²SCAN": -0.55, "HSE06": -0.57, "PBEsol": -0.53}, {"member": "Al_Zn–Sn_Zn(+1)", "note": "The Al has 4 O at 1.76 to 1.80 Å.", "r²SCAN": -0.22, "HSE06": -0.28, "PBEsol": -0.17}, {"member": "Al_Zn–v_Zn(-1)", "note": "The Al has 4 O at 1.73 to 1.80 Å.", "r²SCAN": -1.03, "HSE06": -1.06, "PBEsol": -0.99}], "agreement": {"margin": 0.1, "all methods": {"on_each_member's_sign": {"agree": 7, "disagree": 0, "too_close_to_tell": 1}, "on_each_pair's_order": {"agree": 21, "disagree": 0, "too_close_to_tell": 7}}, "HSE06 against r²SCAN": {"on_each_member's_sign": {"agree": 7, "disagree": 0, "too_close_to_tell": 1}, "on_each_pair's_order": {"agree": 22, "disagree": 0, "too_close_to_tell": 6}, "mean_difference": -0.0288, "mean_absolute_difference_as_percent_of_the_mean_size": 4.9, "mean_absolute_difference_in_changes_between_members_as_percent_of_their_mean_size": 5.5}, "PBEsol against r²SCAN": {"on_each_member's_sign": {"agree": 7, "disagree": 0, "too_close_to_tell": 1}, "on_each_pair's_order": {"agree": 21, "disagree": 0, "too_close_to_tell": 7}, "mean_difference": 0.035, "mean_absolute_difference_as_percent_of_the_mean_size": 6.0, "mean_absolute_difference_in_changes_between_members_as_percent_of_their_mean_size": 6.9}}}]}